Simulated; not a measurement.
{"property": "segregation of a dopant, solute or vacancy to a planar fault", "host": "ZnO", "host_structure": "wurtzite", "fault": "I1 stacking fault on (0 0 0 1)", "guest": "a vacancy of O, neutral", "series": ["Guests on sites of O at the I1 stacking fault on (0 0 0 1) in wurtzite ZnO"], "definition": "A segregation energy is that of the cell with the guest at a site, less that with it at the reference, 11.4 Å from the fault's middle. A negative one means that the fault binds the guest. The record is for this charge alone, which needn't be the stable one.", "method": "r²SCAN, with plane waves and PAW, in a fixed periodic cell of 216 sites, in which the faults lie 23 Å apart and the guest 11.2 Å from its images. The learned potential PET-MAD, which knows no charge, relaxed 18 starts, with the guest or its neighbours pushed off each site. r²SCAN relaxed every atom, from each ideal site, shaken and without symmetry. The plane waves faded out smoothly about a cutoff of 540 eV, with Gaussian smearing of 0.01 eV, and energies are taken to zero width. The k-mesh was 2×2×1, shifted off Γ. The DFT code's search for lower electronic states ran on each final structure, and included magnetic ones. HSE06 and PBEsol repeated the main sites as single points on r²SCAN's structures, at 510 and 510 eV. The structures were scaled by 0.999 for PBEsol, which brings the pure host to that functional's own volume. There is no spin–orbit coupling, and no vibration or temperature. Neighbours are listed out to 2.40 Å, or to 1.22 times the nearest one's distance if that is more.", "known_errors": "No segregation energy has been checked against a measurement. Wider or longer cells moved ten guests' energies by 0.003 eV (3%) on average, and at most by 0.019. A search with about three times the starts, and harder shakes, changed one of 32 cases drawn at random by over 0.01 eV: an interstitial H, by 0.08. None of those guests had a lone pair.", "segregation_energy_on_the_site_nearest_the_fault's_middle_eV": {"r2SCAN": -0.014, "HSE06": -0.005, "PBEsol": -0.013}, "agreement": "A method is within 0.01 of zero, so the sign is unsure. They span 0.009, or 84% of their mean size.", "sites": [{"height_ang": 0.99, "segregation_energy_eV": {"r2SCAN": -0.014, "HSE06": -0.005, "PBEsol": -0.013}, "r2SCAN": {"without_the_guest": {"stacking": "cubic", "neighbours_ang": "3 Zn at 1.971, 1 Zn at 1.983", "bader_charge_e": -1.29}, "neighbours_ang": "1 Zn at 1.735, 3 Zn at 1.753", "gap_on_a_mesh_that_misses_the_band_edges_eV": 1.8}}, {"height_ang": -1.62, "segregation_energy_eV": {"r2SCAN": 0.001, "HSE06": 0.001, "PBEsol": 0.0}, "r2SCAN": {"without_the_guest": {"stacking": "hexagonal", "neighbours_ang": "3 Zn at 1.971, 1 Zn at 1.978", "bader_charge_e": -1.29}, "neighbours_ang": "1 Zn at 1.731, 2 Zn at 1.749, 1 Zn at 1.752", "gap_on_a_mesh_that_misses_the_band_edges_eV": 1.73}}, {"height_ang": 3.6, "segregation_energy_eV": {"r2SCAN": -0.001}, "r2SCAN": {"without_the_guest": {"stacking": "hexagonal", "neighbours_ang": "3 Zn at 1.971, 1 Zn at 1.978", "bader_charge_e": -1.29}, "neighbours_ang": "1 Zn at 1.723, 3 Zn at 1.748", "gap_on_a_mesh_that_misses_the_band_edges_eV": 1.79}}, {"height_ang": -4.23, "segregation_energy_eV": {"r2SCAN": 0.0}, "r2SCAN": {"without_the_guest": {"stacking": "hexagonal", "neighbours_ang": "3 Zn at 1.971, 1 Zn at 1.978", "bader_charge_e": -1.29}, "neighbours_ang": "1 Zn at 1.725, 3 Zn at 1.749", "gap_on_a_mesh_that_misses_the_band_edges_eV": 1.73}}, {"height_ang": -9.44, "segregation_energy_eV": {"r2SCAN": 0.0}, "r2SCAN": {"without_the_guest": {"stacking": "hexagonal", "neighbours_ang": "3 Zn at 1.971, 1 Zn at 1.978", "bader_charge_e": -1.29}, "neighbours_ang": "1 Zn at 1.725, 3 Zn at 1.748", "gap_on_a_mesh_that_misses_the_band_edges_eV": 1.73}}, {"height_ang": 11.42, "role": "the reference", "stands_at_eV": 0.0, "r2SCAN": {"without_the_guest": {"stacking": "hexagonal", "neighbours_ang": "3 Zn at 1.971, 1 Zn at 1.978", "bader_charge_e": -1.29}, "neighbours_ang": "1 Zn at 1.726, 3 Zn at 1.748", "gap_on_a_mesh_that_misses_the_band_edges_eV": 1.74}}], "relaxation_volume_at_the_reference_from_the_cell's_pressure_r2SCAN_ang3": -9.8, "clean_fault_r2SCAN": {"energy_mJ_per_m2": 34.0, "expansion_along_the_normal_ang": 0.012, "volume_for_each_site_ang3": 11.82}, "perfect_crystal_r2SCAN": {"space_group": "P6_3mc (186)", "unstrained_cell_to_which_the_indices_refer": {"a_ang": 3.236, "b_ang": 3.236, "c_ang": 5.212, "alpha": 90.0, "beta": 90.0, "gamma": 120.0}, "bulk_modulus_at_fixed_shape_and_sites_GPa": 150, "unstrained_gap_eV": 1.26}, "structures_r2SCAN": {"about": "The atoms are those nearest the guest, in Å from it, with z along the fault's normal.", "cell_ang": [[9.707, -5.604, 0.0], [0.0, 11.208, 0.0], [-1.618, 0.934, 23.465]], "at_a_height_of_0.99_ang": ["Zn -0.001 0.000 -1.735", "Zn -1.438 0.830 0.559", "Zn 0.000 -1.661 0.559", "Zn 1.439 0.831 0.560", "O 1.571 -0.908 -2.561", "O 0.000 1.814 -2.561", "O 0.001 -1.840 2.543", "O -1.572 -0.908 -2.561", "O -1.593 0.920 2.543", "O 1.595 0.920 2.544", "O -1.599 2.742 0.011", "O 1.599 2.743 0.011", "O 3.175 0.013 0.011", "O -1.576 -2.757 0.011", "O 1.576 -2.756 0.011", "O -3.175 0.013 0.011", "Zn 0.001 0.000 3.254"], "at_the_reference": ["Zn 0.000 0.000 -1.726", "Zn 1.435 0.829 0.555", "Zn 0.000 -1.657 0.555", "Zn -1.436 0.829 0.556", "O 0.000 -1.813 -2.556", "O 1.571 0.907 -2.557", "O -1.571 0.907 -2.556", "O -1.594 0.920 2.542", "O 1.594 0.920 2.541", "O 0.000 -1.840 2.541", "O 1.597 2.743 0.010", "O 3.173 0.012 0.010", "O -1.577 -2.754 0.010", "O 1.576 -2.754 0.010", "O -3.174 0.012 0.010", "O -1.597 2.743 0.010", "Zn 0.000 0.000 3.252"]}, "run_times": ["r²SCAN relaxation of the perfect crystal, in the DFT code (4 atoms): 13 s on 8 vCPUs (AMD EPYC).", "r²SCAN relaxation of a fault, with single points of it and of the perfect crystal, in the DFT code (18 atoms): 54 s on 16 vCPUs (AMD EPYC).", "a search of a guest's sites and forms on the learned potential PET-MAD (216 atoms): 67 s on 16 vCPUs (AMD EPYC).", "r²SCAN runs of the wide cell without a guest, in the DFT code, 2 runs (216 atoms): 21 to 176 s each on 16 vCPUs (AMD EPYC).", "r²SCAN relaxation and single point of a guest at one site, in the DFT code, 6 runs (215 atoms): 262 to 651 s each on 16 vCPUs (AMD EPYC, Intel Xeon).", "HSE06 single points on r²SCAN's structures, in the DFT code (215 atoms): 70 s on one H100.", "PBEsol search for the perfect crystal's volume, in the DFT code (4 atoms): 4 s on 8 vCPUs (AMD EPYC).", "PBEsol single points on r²SCAN's structures, in the DFT code, 3 runs (215 atoms): 231 to 603 s each on 16 vCPUs (AMD EPYC 9755, Intel Xeon)."]}